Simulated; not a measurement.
{"film": "amorphous In–Ta oxide (In:Ta = 5:1)", "defect": "an oxygen vacancy", "series": "Oxygen vacancies in amorphous In–Ta oxide (In:Ta = 5:1), from site to site", "method": "Plane-wave PAW DFT in our DFT code, at the one k-point (¼, ¼, ¼) and at the film's own fixed lattice. r²SCAN found the structures, with the middle of a smooth cutoff at 330 eV in the searches and then at 540 eV. HSE06, DD-PBE0 and HISS are single points at those structures, at 510 eV. DD-PBE0 has 1/ε∞ = 0.243 of exact exchange, by the film's calculated ε∞, and HISS is a double range-separated hybrid. An even number of electrons was relaxed without spin, and then tested for a lower magnetic state in r²SCAN, but in the hybrids' single points only at saddles with a narrow gap, and where Ta has about a fifth or more of r²SCAN's highest filled level. \"HSE06, relaxed\" is no single point, but has each structure converged again in HSE06. At each charge DFT relaxed starting structures about the site, and for a full shell that stayed there a learned potential proposed more. The lowest form at the site was taken, which needn't be the lowest in the cell. Where hops were searched, it then settled, step by step, into any lower minimum that it reaches with its electrons kept, either over less than 0.2 eV or, if that minimum is no hop away, by a way no higher than its lowest hop. Values are for the settled form unless they say otherwise. No search was made for single electrons on one or two Ta ions, which r²SCAN may not hold. A vacancy lies at that O site of the perfect film which is left over when all O are matched to those by the least movement, so it can move while trapped electrons stay on some of the same metals. An ionised one often settles at another site, and its main level then includes that move. Annealing, which wasn't done, would let an ionised one find lower sites and the glass close up further about it, and so raise its levels. Where no other start held two electrons, some moved metals or an O by 1 to 3 Å to make room for them, and how fast such a form arises is unknown. A hop moves an O or H by over 1.5 Å to another site, or changes what an H is bonded to. It keeps any trapped electrons at every minimum and saddle on its way, and in r²SCAN has a barrier back of at least 0.15 eV. Its barrier is r²SCAN's highest saddle over the start, with no zero-point energy or correction for images. Where it has several, those within 0.1 eV of that one were tested too, and some lower ones, as where its prefactor is large. Its rate adds the waiting time over any of them that lengthens the wait by a quarter or more in some method. An untested one may still be the slowest. A rate is along that one way, and counts no time in any minimum but the start. A hop's end may fall further. A single hop may be undone, so these aren't the activation energies of diffusion. Climbing-image nudged elastic bands (NEBs) ran towards the likeliest neighbouring minima. A saddle was sought at each hump, and any that converged was relaxed down both sides, until saddles, or NEBs with no hump, joined the two ends, or a few rounds had run. The lowest hops found are given, with each sort of end in turn. Rates are from harmonic transition-state theory with quantum modes and no thermal expansion, times Skodje and Truhlar's tunnelling factor for a parabolic barrier. A prefactor is one saddle's rate divided by exp(−barrier/kT), so it includes the zero-point energy, which the barrier leaves out. Every method's rate has r²SCAN's prefactor, in which any other mode within 15 cm⁻¹ of zero counts as 15. The modes are the whole cell's, at the lower cutoff. Structures and charges are r²SCAN's. A metal counts as bonded to O and to H within 2.65 and 2.45 Å for In and 2.6 and 2.3 Å for Ta. A bond to O is broken or made if it passes that by 0.15 Å on both sides. Coordinates are in Å from the O, the vacant site, the H or the middle of two H.", "film's_making": "The film is modelled by 6 cubic and periodic cells of 160 atoms, with no surface and no hydrogen of their own. They're fully oxidised (In at +3, Ta at +5), so no cation dopes them, and they have no carriers. A learned potential cooled each from a melt, at 30 K/ps from 1,900 to 700 K, at no pressure. Its cations began mixed at random, and cells so small can't show whether they would separate. r²SCAN relaxed the cells to zero pressure, though a cube keeps a shear stress, mostly of 1 to 2 GPa, and aged them: it put a vacancy (neutral, and +2) or a proton at each O, or a hydride beside each metal atom, relaxed, undid that and relaxed again, and kept forms that were over 0.04 eV lower with no O–O or metal–metal bond. A wider search can still find lower ones. A sputtered or ALD film isn't made so, and its structure may differ.", "known_errors": "A random sample of defects was repeated, across some tens of amorphous oxides of In or Sn with various other cations. At the same structures, 55 r²SCAN barriers differed in VASP by 0.04 eV (root mean square; 5% of their mean). Against the RPA at the same structures, 227 barriers differed by 14% of their mean in r²SCAN, 8% in HSE06, 7% in DD-PBE0 and 18% in HISS (root mean squares). On average r²SCAN's were 7% lower, and HISS's 7% higher. The following tests are of the same methods in amorphous In–Ga–Zn oxides, and not in this film. At 34 sites r²SCAN's search was repeated with twice the effort and another seed. Of their 50 lowest barriers, 37 stayed within 0.05 eV. The rest moved by a median of 24%, and three several-fold, mostly as the defect began in another form. At the full cutoff and with opposite finite differences, 12 hops' r²SCAN prefactors moved by 0.08 of a decade (root mean square; 20%), but the harmonic approximation itself wasn't tested. Converged again in cells eight times as large, in r²SCAN at the lower cutoff, 61 barriers moved by 0.10 eV (root mean square; 12% of their mean), and most where the defect rearranges the film widely. Nine more had saddles whose filled level lay over r²SCAN's conduction edge or within 0.3 eV of it, and at least four of those ionised. Even with their electrons kept at the defect, the nine fell by 25% on average (17% in HSE06 at those structures), and two by over 75%. ", "lab_check": "Nothing that this method gives for defects in this film has been checked against measurements. Against six measured amorphous oxides with Sn or Mg, HSE06's gaps were on average 31% too narrow, and HISS's and DD-PBE0's 12 and 15% off (root mean squares). What follows is of the same method in oxides of In, Ga and Zn alone. We found no measured barrier or rate that is known to be this defect's, so these values are unchecked. Models of films' anneals and transistors' drift that were built on like calculations have missed their tests against measurements.", "cell": {"atoms": "In50 Ta10 O100", "side_Å": 12.79, "film's_density_g/cm³": 7.25}, "site": "cell 1, site 69 (In2Ta), an O that was chosen at random, apart from its cell's others, but its defect then led to a lower form of the cell, in which it needn't be a typical one", "charges": [{"charge": "+2", "start": {"vacant_O_site_in_the_perfect_film,_which_isn't_the_chosen_one": {"its_metals_(and_how_many_O_each_has)": "In at 2.12 Å (6 O), Ta at 2.12 Å (7 O), In at 2.14 Å (6 O), In at 2.39 Å (6 O)", "Bader_charge_e": -1.28, "electron's_potential_energy_over_the_mean_at_O_eV": 0.2}}, "search": "21 relaxations at neighbouring places, 41 NEBs and 43 saddles", "hops": [{"hop": "the vacancy moves", "saddles_on_the_way": 1, "film's_change": {"furthest_move": "O by 1.71 Å", "move_over_0.5_Å": "5 O", "bonds_broken": "3 In–O", "bonds_made": "4 In–O"}, "saddle": {"its_unstable_mode_moves_most": "O", "moving_O's_metals": "Ta at 1.88 Å (6 O), In at 2.14 Å (6 O)", "atoms_within_3.5_Å_of_the_moving_O_xyz": "O 0.00 0.00 0.00; Ta -1.22 -1.41 -0.22; In 1.23 1.67 0.54; O -2.50 0.00 0.51; O -0.07 -2.58 0.82; O -0.39 -2.02 -1.84; In -2.00 1.84 -0.57; O 1.77 1.68 -1.56; O -0.53 2.89 0.59; O 2.97 0.40 0.56; In 0.35 -0.38 3.08; In 0.15 -0.23 -3.15; O 0.73 1.61 2.79; O -1.52 0.99 -2.82; O -2.69 -1.17 -1.78; O 1.95 -1.20 -2.56", "imaginary_wavenumber_cm⁻¹": 73}, "end": {"metals_about_the_emptied_site": "In2Ta"}, "end_over_the_start_eV": {"r²SCAN": 0.08, "HSE06": 0.17, "DD-PBE0": 0.17, "HISS": 0.27, "HSE06, relaxed": 0.16}, "barrier_eV": {"r²SCAN": 0.25, "HSE06": 0.28, "DD-PBE0": 0.28, "HISS": 0.35, "HSE06, relaxed": 0.28}, "barrier's_range_across_methods": {"eV": 0.1, "percent_of_their_mean": 34}, "zero-point_change_eV": -0.03, "rates": {"100 °C": {"prefactor_THz": 22.0, "log10_of_the_rate_per_second": {"r²SCAN": 9.9, "HSE06": 9.5, "DD-PBE0": 9.5, "HISS": 8.6, "HSE06, relaxed": 9.6}, "range_in_decades": 1.3}, "250 °C": {"prefactor_THz": 20.0, "log10_of_the_rate_per_second": {"r²SCAN": 10.9, "HSE06": 10.6, "DD-PBE0": 10.6, "HISS": 9.9, "HSE06, relaxed": 10.6}, "range_in_decades": 0.9}, "400 °C": {"prefactor_THz": 19.0, "log10_of_the_rate_per_second": {"r²SCAN": 11.4, "HSE06": 11.2, "DD-PBE0": 11.2, "HISS": 10.7, "HSE06, relaxed": 11.2}, "range_in_decades": 0.7}}}, {"hop": "the vacancy moves", "saddles_on_the_way": 1, "film's_change": {"furthest_move": "O by 1.97 Å", "move_over_0.5_Å": "7 O", "bonds_broken": "5 In–O", "bonds_made": "5 In–O"}, "saddle": {"its_unstable_mode_moves_most": "O", "moving_O's_metals": "Ta at 1.82 Å (6 O), In at 2.05 Å (6 O)", "atoms_within_3.5_Å_of_the_moving_O_xyz": "O 0.00 0.00 0.00; Ta -1.00 -0.63 1.38; In 0.49 0.60 -1.90; O -2.35 -0.64 -0.48; O 0.29 0.46 2.42; O 2.20 -0.76 -1.42; O 0.18 -2.15 1.83; O 1.89 2.04 -0.51; O -1.42 1.58 -2.00; In 1.38 2.05 1.60; O -2.33 0.68 1.88; O -0.42 -1.06 -3.07; In -1.97 2.54 0.79; In 1.46 -2.72 -1.48", "imaginary_wavenumber_cm⁻¹": 60}, "end": {"metals_about_the_emptied_site": "In2Ta"}, "end_over_the_start_eV": {"r²SCAN": -0.01, "HSE06": -0.13, "DD-PBE0": -0.12, "HISS": -0.26, "HSE06, relaxed": -0.11}, "barrier_eV": {"r²SCAN": 0.27, "HSE06": 0.14, "DD-PBE0": 0.14, "HISS": 0.0, "HSE06, relaxed": 0.14}, "barrier's_range_across_methods": {"eV": 0.27, "percent_of_their_mean": 193}, "zero-point_change_eV": 0.03, "rates": {"100 °C": {"prefactor_THz": 0.52, "log10_of_the_rate_per_second": {"r²SCAN": 8.0, "HSE06": 9.9, "DD-PBE0": 9.8, "HSE06, relaxed": 9.8}, "range_in_decades": 1.9}, "250 °C": {"prefactor_THz": 0.63, "log10_of_the_rate_per_second": {"r²SCAN": 9.2, "HSE06": 10.5, "DD-PBE0": 10.4, "HSE06, relaxed": 10.5}, "range_in_decades": 1.3}, "400 °C": {"prefactor_THz": 0.69, "log10_of_the_rate_per_second": {"r²SCAN": 9.8, "HSE06": 10.8, "DD-PBE0": 10.8, "HSE06, relaxed": 10.8}, "range_in_decades": 1.0}}, "notes": ["No rate is given where the highest saddle counted, with its zero-point energy, is under 2kT, or where it would pass kT/h, as the theory then fails."]}, {"hop": "the vacancy moves", "saddles_on_the_way": 1, "film's_change": {"furthest_move": "O by 2.53 Å", "move_over_0.5_Å": "6 O", "bonds_broken": "3 In–O and 1 Ta–O", "bonds_made": "5 In–O"}, "saddle": {"its_unstable_mode_moves_most": "O", "moving_O's_metals": "Ta at 1.97 Å (6 O), In at 2.05 Å (5 O), In at 2.35 Å (6 O)", "atoms_within_3.5_Å_of_the_moving_O_xyz": "O 0.00 0.00 0.00; Ta -0.14 -1.91 0.44; In -1.23 1.64 0.12; In 1.91 0.97 0.98; O 1.44 -1.02 1.62; O -1.78 -1.51 -0.91; In 1.14 -0.45 -2.44; O -0.72 0.52 -2.63; O 0.37 2.41 1.34; O 0.63 -2.51 -1.07; O 2.47 1.04 -1.13; O -2.90 1.15 -1.12; Ta -2.54 -0.30 -2.32", "imaginary_wavenumber_cm⁻¹": 80}, "end": {"metals_about_the_emptied_site": "InTa2"}, "end_over_the_start_eV": {"r²SCAN": 0.92, "HSE06": 0.95, "DD-PBE0": 0.95, "HISS": 1.05, "HSE06, relaxed": 0.94}, "barrier_eV": {"r²SCAN": 1.19, "HSE06": 1.17, "DD-PBE0": 1.17, "HISS": 1.25, "HSE06, relaxed": 1.17}, "barrier's_range_across_methods": {"eV": 0.08, "percent_of_their_mean": 7}, "zero-point_change_eV": 0.02, "rates": {"100 °C": {"prefactor_THz": 1.2, "log10_of_the_rate_per_second": {"r²SCAN": -4.0, "HSE06": -3.7, "DD-PBE0": -3.7, "HISS": -4.8, "HSE06, relaxed": -3.7}, "range_in_decades": 1.1}, "250 °C": {"prefactor_THz": 1.4, "log10_of_the_rate_per_second": {"r²SCAN": 0.7, "HSE06": 0.9, "DD-PBE0": 0.9, "HISS": 0.1, "HSE06, relaxed": 0.9}, "range_in_decades": 0.8}, "400 °C": {"prefactor_THz": 1.5, "log10_of_the_rate_per_second": {"r²SCAN": 3.3, "HSE06": 3.4, "DD-PBE0": 3.4, "HISS": 2.8, "HSE06, relaxed": 3.4}, "range_in_decades": 0.6}}}]}, {"charge": "0", "start": {"vacant_O_site_in_the_perfect_film": {"its_metals_(and_how_many_O_each_has)": "Ta at 2.01 Å (7 O), In at 2.09 Å (5 O), In at 2.12 Å (6 O)", "Bader_charge_e": -1.25, "electron's_potential_energy_over_the_mean_at_O_eV": 0.23}, "trapped_electrons": {"of_the_highest_filled_level": "In with 5 O has 18% (and gains 0.52 e), In with 4 O has 18% (and gains 0.50 e)", "closest_of_those_metals": "In–In at 2.88 Å, against 3.45 in the perfect film"}}, "search": "15 relaxations at neighbouring places, 12 NEBs and 14 saddles", "ionising": "It can give electrons to the conduction band. In r²SCAN the lowest such way found has its top 0.13 eV over the start. That is only an upper bound, and has no rate, since the band lies well over its true edge at this k-point.", "hops": "None with a converged saddle and its electrons trapped all the way was found within about 3.5 eV, which doesn't show that there is none.", "notes": ["The search went on past any minimum in which its electrons stayed on the same two metals, or in the same lone pair of a Sn, Sb or Ge, and counted that as its own site."]}], "note_on_the_runs": "A run of rough relaxations has up to four, with the time of all and the steps of the longest.", "run_times": ["rough r²SCAN relaxations of a search, in our DFT code, 23 runs (159 atoms): 93 to 2,174 s each on 4 vCPUs (AMD EPYC, AMD EPYC 9755, Intel Xeon).", "rough r²SCAN bands, with their saddles and descents, in our DFT code, 116 runs (159 atoms): 174 to 6,254 s each on 4 vCPUs (AMD EPYC, AMD EPYC 9755, Intel Xeon).", "r²SCAN saddle search and single point, in our DFT code, 3 runs (159 atoms): 253 to 307 s each on 8 vCPUs (AMD EPYC, Intel Xeon).", "single points in HSE06, DD-PBE0, HISS, with the search for lower states, in our DFT code, 6 runs (159 atoms): 45 to 48 s each on one H100.", "HSE06 saddle search and single point, in our DFT code, 3 runs (159 atoms): 34 to 36 s each on one H100.", "r²SCAN relaxation and single point, in our DFT code, 4 runs (159 atoms): 257 to 488 s each on 8 vCPUs (AMD EPYC, Intel Xeon).", "HSE06 relaxation and single point, in our DFT code, 3 runs (159 atoms): 22 to 25 s each on one H100.", "the whole cell's rough r²SCAN force constants, by finite differences, in our DFT code, 4 runs (159 atoms): 195 to 213 s each on one H100."]}